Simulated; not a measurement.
{"formula": "YPt3Sb", "space_group": "I4mm", "property": "orbital make-up of the electronic states", "method": {"name": "r²SCAN, with Löwdin's projections of the states", "program": "our DFT code", "known_error": "In our tests on 61 crystals, our DFT code and VASP agreed within 0.05 eV on a centre and 1 point on a share nine times in ten, but another choice of orbitals often changes a share by 10 to 60% of itself, and typically moves a centre by 0.1 eV, or by 0.3 for an early metal's d and 0.7 for a metal's p."}, "notes": ["Our DFT code projects the states on free atoms' orbitals, made orthogonal by Löwdin's method, and our own script averages over energy, so counts and shares are approximate.", "A shell's centre is the mean energy of the middle 80% of its filled states, over all its element's atoms, and its marks are the means around their 10% and 90% points. Its count includes its share of the bonds, so a formally empty shell has one too.", "Energies are from the Fermi level, and states are counted down to −12 eV, or −17 for Y 4d, Sb 5s and Sb 5p. A shell may have gaps between its marks, so its centre is a mean and needn't be a level. Weight in a distant band can pull a mark far out, and the centre too.", "Densities of states are of both spins, and are converged to about 5%, except beside narrow peaks and in dips. Those at the Fermi level are averaged over about 0.1 eV, so beside a steep edge they take in its tail.", "The rest of the states lies in shells that aren't named, such as most elements' outer s, or in no orbital, as between the atoms. Most metals' empty p shells aren't projected on, so their neighbours' counts and shares take in part of that weight.", "The d shell of Y is wide enough to take in part of the neighbours' states, so its weight in the filled states and at the Fermi level can be too high.", "These states are calculated without spin–orbit coupling, which would split Pt 5d and Sb 5p."], "caution": "The crystal's structure or ground state is in some doubt; see the notes after the results.", "values": {"filled_shells": {"Y 4d": {"electrons_per_atom": 2.0, "centre_eV": -3.28, "lower_mark_eV": -6.6, "upper_mark_eV": -0.5}, "Pt 5d": {"electrons_per_atom": 9.0, "centre_eV": -3.67, "lower_mark_eV": -5.7, "upper_mark_eV": -1.6}, "Sb 5s": {"electrons_per_atom": 1.6, "centre_eV": -10.67, "lower_mark_eV": -11.8, "upper_mark_eV": -3.7}, "Sb 5p": {"electrons_per_atom": 3.4, "centre_eV": -4.56, "lower_mark_eV": -6.9, "upper_mark_eV": -0.9}}, "states_at_the_fermi_level_per_eV_per_atom": 0.4, "mean_states_per_eV_per_atom_in_ranges_from_the_fermi_level": {"−1.5 to 0 eV": 0.48, "−0.3 to 0 eV": 0.42, "0 to 0.3 eV": 0.42, "0 to 1.5 eV": 0.49}, "shares_at_the_fermi_level_percent": {"Pt 5d": 42, "Sb 5p": 23, "Y 4d": 18, "Sb 5s": 2, "the rest": 16}, "states_at_the_fermi_level_per_eV_per_atom_of_its_element": {"Y 4d": 0.36, "Pt 5d": 0.28, "Sb 5s": 0.04, "Sb 5p": 0.46}}, "structure": {"cell": {"a": 4.08, "c": 12.119}, "sites": [["Y", "2a", 0, 0, 0], ["Pt", "2a", 0, 0, 0.4538], ["Pt", "4b", 0, 0.5, 0.2998], ["Sb", "2a", 0, 0, 0.6618]], "relaxed_in": "r²SCAN", "starting_structure": "a guess, made by putting other elements into a known structure and scaling its cell"}, "ground_state": {"method": "r²SCAN", "program": "our DFT code", "energy_above_hull_meV_per_atom": 131, "magnetic_order": "none"}, "notes_on_the_results": {"notes": ["Within 1.5 eV of the Fermi level the density of states, per eV and atom and averaged over about 0.1 eV, is highest (0.90) at the lower end of that range. Within 1.5 eV of the Fermi level it is lowest (0.32) at the upper end of that range.", "The remaining notes are on the crystal's structure and ground state.", "The crystal's relaxation moved far from the starting structure."]}, "run_times": {"this_property": ["Our DFT code, r²SCAN single point with density of states (5 atoms, 9×9×9 k-mesh, 17×17×17 k-mesh for the density of states): 53 s on 4 vCPUs (AMD EPYC)."]}}